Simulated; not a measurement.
{"material": "amorphous Ge₃₆Si₈Se₅₆", "family": "chalcogenide glasses", "design": {"Ge": 36, "As": 0, "Sb": 0, "Si": 8, "Ga": 0, "chalcogens": {"Se": 100}}, "nominal_atomic_percent": {"Ge": 36, "Si": 8, "Se": 56.0}, "method": "One small cell of this glass, which a learned potential quenched from the melt. r²SCAN-D3 in the DFT code relaxed the atoms without spin, in a cell whose volume the potential had set, and HSE06 was run on the result. A gap lies between a cell's highest filled and lowest empty levels at Γ. The gap without tail states leaves about four orbitals per hundred atoms out of each band. The formation energy is from the elements' crystals, with no correction. The quench is many orders of magnitude faster than any real melt's, and the glass has no hydrogen or pores, so a deposited film may be denser or lighter. This composition may crystallise or unmix when it is really melted. In tests r²SCAN-D3 lowered the potential's resting cells by 20 to 75 meV/atom, so the potential's structures are approximate.", "check_against_measurements": "None of these values has been checked against measurements.", "atoms_in_the_cell": {"Ge": 29, "Se": 45, "Si": 7}, "shows_crystalline_order": false, "formation_energy_ev_per_atom": -0.21, "r2scan_gap_ev": 1.135, "r2scan_gap_without_tail_states_ev": 1.722, "hse06_gap_ev": 1.534, "hse06_gap_without_tail_states_ev": 2.144, "relaxation": {"converged": true, "steps": 19, "energy_change_ev": -3.884, "largest_force_left_ev_per_angstrom": 0.034}, "structure_from_the_learned_potential": {"cubic_cell_side_angstrom": 13.151, "positions_angstrom": {"Ge": [[2.19, 7.573, 4.453], [12.556, 11.691, 8.642], [9.65, 3.556, 4.871], [0.62, 10.352, 2.302], [3.923, 2.747, 7.403], [7.691, 5.969, 4.349], [11.755, 0.402, 1.494], [8.821, 1.921, 9.949], [10.404, 2.158, 0.156], [6.273, 2.667, 12.153], [10.555, 9.974, 0.466], [3.514, 4.935, 0.296], [9.908, 4.718, 0.642], [11.0, 10.282, 3.953], [1.624, 10.751, 9.39], [12.432, 1.439, 3.764], [0.176, 4.94, 5.265], [6.027, 11.839, 12.799], [4.245, 8.178, 12.695], [5.487, 12.433, 6.763], [12.28, 10.761, 12.025], [2.424, 2.884, 10.678], [2.6, 6.528, 10.22], [9.448, 4.427, 9.172], [6.254, 11.213, 3.285], [4.087, 7.291, 6.235], [4.137, 10.329, 10.308], [7.579, 9.102, 5.898], [13.052, 8.274, 7.609]], "Se": [[10.048, 11.826, 1.991], [6.363, 11.642, 10.207], [6.335, 2.285, 9.569], [1.57, 3.167, 13.113], [2.129, 6.949, 12.755], [11.963, 5.88, 13.031], [4.135, 12.225, 4.582], [11.68, 2.488, 11.292], [5.627, 7.308, 1.271], [9.128, 6.649, 2.309], [4.189, 4.66, 10.981], [11.247, 12.271, 10.561], [10.895, 3.604, 7.156], [7.476, 5.178, 7.91], [8.369, 9.225, 12.782], [4.187, 2.562, 2.724], [6.913, 0.36, 2.604], [3.492, 0.167, 8.488], [5.864, 8.086, 4.605], [5.117, 8.073, 10.492], [11.715, 3.98, 3.49], [0.713, 4.702, 9.889], [10.405, 6.752, 9.251], [11.987, 8.69, 2.0], [8.422, 1.063, 12.294], [2.655, 9.158, 2.641], [6.023, 1.695, 6.038], [11.337, 10.101, 7.362], [9.096, 0.238, 8.187], [0.537, 12.098, 0.499], [2.009, 9.612, 7.312], [7.89, 11.34, 5.266], [8.168, 5.471, 12.195], [9.431, 7.482, 5.634], [12.953, 7.546, 5.092], [1.917, 5.325, 3.281], [3.766, 10.545, 12.8], [0.439, 9.163, 10.844], [4.484, 0.758, 12.274], [2.099, 2.39, 5.699], [7.423, 8.929, 8.238], [13.146, 11.499, 4.268], [10.135, 0.98, 4.812], [4.785, 4.858, 5.728], [12.865, 0.581, 7.422]], "Si": [[10.743, 1.282, 7.03], [5.268, 0.993, 3.987], [5.1, 0.408, 10.081], [8.695, 7.08, 7.831], [13.013, 4.199, 11.965], [3.263, 3.818, 4.382], [7.797, 7.186, 0.504]]}}, "structure_relaxed_by_dft": {"cubic_cell_side_angstrom": 13.151, "positions_angstrom": {"Ge": [[2.273, 7.803, 4.502], [12.416, 11.637, 8.653], [9.847, 3.649, 4.825], [0.57, 10.449, 2.331], [4.348, 2.814, 7.445], [7.329, 6.284, 4.122], [11.411, 13.12, 1.608], [9.028, 2.003, 10.027], [10.284, 1.824, 0.243], [6.42, 2.195, 12.59], [10.635, 9.131, 0.248], [3.479, 4.569, 12.952], [9.663, 4.419, 1.109], [10.782, 9.812, 3.7], [1.575, 11.049, 9.439], [12.505, 0.72, 3.808], [0.203, 5.013, 5.24], [6.381, 11.037, 12.844], [4.058, 7.976, 12.47], [6.143, 12.842, 6.774], [12.165, 10.48, 11.991], [1.956, 2.548, 10.574], [2.154, 6.318, 10.097], [9.393, 5.159, 10.152], [6.736, 11.64, 3.063], [4.172, 7.912, 6.295], [4.259, 10.14, 9.967], [7.617, 9.264, 5.738], [13.142, 8.33, 7.666]], "Se": [[9.889, 11.152, 1.644], [6.567, 11.653, 10.329], [6.455, 2.329, 9.964], [1.378, 3.104, 13.09], [2.042, 6.692, 12.705], [11.486, 5.5, 12.939], [4.773, 12.716, 4.511], [11.765, 1.85, 11.46], [5.268, 7.179, 1.213], [8.752, 7.326, 2.264], [3.754, 4.353, 10.418], [10.927, 11.856, 10.546], [10.788, 3.643, 7.178], [7.436, 5.328, 8.534], [7.688, 8.999, 12.124], [4.938, 3.31, 2.936], [7.404, 0.865, 2.5], [3.957, 0.223, 8.298], [5.848, 8.502, 4.326], [4.901, 7.658, 10.32], [11.84, 4.24, 3.497], [0.237, 4.49, 9.872], [10.177, 7.428, 9.441], [12.424, 8.521, 1.876], [8.47, 0.633, 12.195], [2.719, 9.575, 2.857], [6.668, 2.119, 6.098], [11.342, 10.047, 7.255], [9.113, 0.279, 8.208], [0.307, 12.116, 0.538], [1.981, 9.801, 7.352], [8.436, 11.33, 5.022], [7.852, 5.28, 12.443], [9.165, 7.372, 5.744], [13.105, 7.692, 5.107], [2.088, 5.499, 3.379], [3.817, 10.333, 12.556], [0.584, 9.195, 10.815], [4.27, 0.738, 12.192], [2.6, 2.489, 5.671], [7.121, 9.144, 8.016], [12.765, 11.352, 4.35], [10.193, 0.999, 4.818], [4.695, 5.418, 6.147], [12.799, 0.647, 7.625]], "Si": [[10.744, 1.384, 7.059], [5.884, 1.532, 4.021], [5.258, 0.389, 10.198], [8.45, 7.235, 8.052], [12.659, 3.885, 11.938], [3.584, 4.206, 4.581], [7.403, 7.268, 0.404]]}}, "run_times": ["a learned potential's quench at 0.5 K/ps in LAMMPS, 4 melts to a run, 4 runs (400 atoms): 6,637 to 7,332 s each on 4 vCPUs (AMD EPYC).", "a learned potential's quench of 6 small cells in LAMMPS (80 atoms): 285 s on 4 vCPUs (AMD EPYC).", "r²SCAN-D3 relaxation, 6 runs (80 to 81 atoms): 146 to 390 s each on 16 vCPUs (AMD EPYC, Intel Xeon).", "r²SCAN-D3 single point, 6 runs (80 to 81 atoms): 10 to 22 s each on 16 vCPUs (AMD EPYC, Intel Xeon).", "HSE06 single point, 6 runs (80 to 81 atoms): 30 to 42 s each on 16 vCPUs (AMD EPYC, Intel Xeon)."]}